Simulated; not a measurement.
{"formula": "FrSeF6", "space_group": "R-3m", "property": "magnetic ground state among collinear orders", "method": {"name": "r²SCAN", "program": "dft", "known_error": "On insulators without a U in our tests, it told rightly whether a magnet has a net moment or is an antiferromagnet in 124 of 135, missed measured ordered moments by 0.4 μB on average, and gave an order to 9 of 22 that really have none."}, "notes": ["The moments are spins alone, and a site's is that within a sphere whose radius is about 0.4 of its atom's shortest bond.", "The values with spin–orbit coupling rest on a further run, with no atom moved and the spins started along c. All the others leave it out.", "Nearly all the compounds of Fr from which the hull is built are copies of like elements' compounds, so a missing competing phase is likelier than usual."], "caution": "Some of these results are doubtful; see the notes after them.", "values": {"magnetic_order": "antiferromagnetic", "kind_of_order_is_decided_in_this_method": false, "net_moment_μB_per_formula_unit": 0.0, "site_moments_μB": {"Se": [0.16, -0.16], "F": [0.12, -0.12]}, "with_spin_orbit": {"sizes_of_spin_moments_μB": {"Se": 0.16}}, "without_it_on_the_same_k_points": {"sizes_of_spin_moments_μB": {"Se": 0.16}}, "list_of_orders": [{"order": "the ground state's order (spins opposed in 1/3 of the Se–Se pairs at 5.40 Å)", "energy_meV_per_magnetic_atom": -0.3}, {"order": "spins opposed in all of the Se–Se pairs at 5.40 Å", "energy_meV_per_magnetic_atom": -0.3}, {"order": "spins opposed in half of the Se–Se pairs at 5.40 Å", "energy_meV_per_magnetic_atom": -0.3}, {"order": "spins opposed in 2/3 of the Se–Se pairs at 5.40 Å", "energy_meV_per_magnetic_atom": -0.3}, {"order": "parallel spins", "energy_meV_per_magnetic_atom": 0}]}, "structure": {"cell": {"a": 8.087, "c": 8.166}, "sites": [["Fr", "3a", 0, 0, 0], ["Se", "3b", 0, 0, 0.5], ["F", "18h", 0.106, 0.894, 0.6308]], "relaxed_in": "r²SCAN", "starting_structure": "a guess, made by putting other elements into another crystal's structure, with its cell estimated from like compounds, by learned potentials and a fit to DFT's volumes"}, "ground_state": {"method": "r²SCAN", "program": "dft", "energy_above_hull_meV_per_atom": 29}, "notes_on_the_results": {"notes": ["By their coarse meshes of k-points, the list's energies can be several meV off.", "The magnetic order is undecided, since the lowest states are too close to rank with confidence. One of them has a net moment of 1.0 μB per formula unit, and the values are for another. Spins are parallel out to 2.60 Å, and opposed in 1/3 of the F–F pairs at 3.24 Å and in none at 3.66 Å.", "This is the lowest state found from six collinear starts. The list's distances and energies, per Se or F atom, are from rougher runs with fewer k-points, on the structure relaxed from parallel spins. With the full k-points, and relaxed only where that promised a gain, this state lies 0.3 meV per Se or F atom below parallel spins. Relaxing this order promised next to no gain, so its structure is the one to which the parallel start relaxed. The gap depends on the order: in r²SCAN and on the same k-points, another state, with a net moment of 1.0 μB per formula unit, has a gap that is 0.26 eV narrower. The list leaves out the state without moments, which lies at +28.", "Where a spin is spread over several atoms, as here, the gap in r²SCAN was typically about half of HSE06's in our tests."]}}